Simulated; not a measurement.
{"material": "Pmc2₁ ScAlN₂(110) [wurtzite (10-10)] on F-43m BAs(110)", "family": "junctions of semiconductors and insulators", "design": {"substrate": "BAs", "film": "ScAlN2", "fit": 1}, "method": "One abrupt interface between two stoichiometric slabs in vacuum, at 0 K, with the film strained to the substrate. Indices are on the axes of each space group's standard setting. Each crystal was relaxed beforehand in r²SCAN+rVV10 in VASP. The learned potential PET-MAD ranked its faces and endings, and with D3 chose the arrangement, and but for magnetic metals and some other magnets set the film's thinning and inner displacements and each slab's far face, which DFT holds as they are. r²SCAN+rVV10 in our DFT code (PAW, 480 eV, dipole correction) relaxed up to 6 Å on each side of the interface, and the same atoms of each slab alone, for up to three pairs of endings. The values are those of the pair with the highest work of separation less the cost of its two cuts, which is the potential's less what the bare slabs gain in DFT. Band edges are those of the unstrained bulk crystals in HSE06, plus any spin–orbit shift from r²SCAN in VASP, lined up by the atoms' potentials in each slab's middle, and followed to the interface along any field there.", "check_against_measurements": {"summary": "The valence offsets were compared with published measurements on 103 pairs, whatever face was measured, and the conduction offsets on 40, many of them derived from measured gaps. They were 0.91 and 0.93 eV off (root mean square). Half of the valence offsets were within 0.38 eV, but 19 missed by over 1 eV, and the worst by 3.9 eV. Sorted afterwards, those with a face that is said to be made neutral by a partly filled plane, or with a warning of a field, did no better than predicting no change, and those with a gap of over 6 eV were about 1.2 eV off. The work and the dipole are unchecked. About a fifth of the library was added after this comparison: most of its magnets, ordered alloys and semimetals, every crystal of over 24 atoms, and those with Pr, Nd or a noble gas.", "properties": {"valence offset": {"bar": "missed, with a mean error in a change of 0.92 eV, against a bar of 0.35 and 1.76 for predicting no change", "least_change_taken_as_resolved": "0.95 eV"}, "conduction offset": {"bar": "missed, with a mean error in a change of 0.70 eV, against a bar of 0.35 and 1.42 for predicting no change", "least_change_taken_as_resolved": "0.95 eV"}}}, "known_limit": "Our DFT code often warns that a k-mesh, which is shifted off Γ, lacks the crystal's symmetry. For 107 bulk crystals with that warning, the HSE06 gaps were within 0.1 eV of VASP's. Its effect on the slabs is untested.", "warnings": ["ScAlN₂ is a small ordered cell, which stands for a crystal whose mixed atoms are usually disordered. Its gap and band edges may differ from a random one's by a few tenths of an eV.", "Nothing tests how far the two crystals would react in time, or whether this interface could be grown. Other faces, endings or oxygen contents can give very different values."], "substrate": {"formula": "BAs", "space_group": "F-43m", "lattice_lengths_A": [4.78, 4.78, 4.78], "face": "(110)", "cells_in_the_ending": 1, "outer_planes_before_relaxing": "BAs, BAs at 1.7 Å", "on_the_relaxed_bare_face": "each element's outermost atom lies at a depth of 0.0 Å for As and 0.5 Å for B", "hse06_gap_eV": 1.75, "r2scan_rvv10_gap_without_spin_orbit_coupling_eV": 1.34, "spin_orbit_coupling_included": true, "bare_ionisation_energy_eV": 5.45, "bare_electron_affinity_eV": 3.69}, "film": {"formula": "ScAlN2", "space_group": "Pmc2_1", "lattice_lengths_A": [3.322, 5.916, 4.934], "face": "(110)", "cells_in_the_ending": 1, "outer_planes_before_relaxing": "ScAlN₂, ScAlN₂ at 1.0 Å, ScAlN₂ at 3.0 Å", "on_the_relaxed_bare_face": "each element's outermost atom lies at a depth of 0.0 Å for Sc, 0.1 Å for N and 0.5 Å for Al", "note": "The lattice lengths are the unstrained crystal's, and the bare levels the strained film's.", "hse06_gap_eV": 4.21, "r2scan_rvv10_gap_without_spin_orbit_coupling_eV": 3.37, "spin_orbit_coupling_included": false, "bare_ionisation_energy_eV": 5.24, "bare_electron_affinity_eV": 1.03}, "fit": "1 cell of ScAlN₂(110) on 2 of BAs(110), with [001] along [001], in 32.3 Å² and 112 atoms; the film is strained by −0.4% and −3.1% in the plane and +1.9% along its normal", "values": {"valence_offset_eV": -2.68, "conduction_offset_eV": -0.22, "work_of_separation_J_per_m2": 2.54, "shortest_distance_across_A": 1.54, "interface_dipole_eV": -2.89, "alignment": "staggered (type II), with the lower conduction edge in ScAlN₂ and the higher valence edge in BAs"}, "standard_errors": {}, "definitions": {"valence_offset_eV": "The film's valence edge less the substrate's.", "conduction_offset_eV": "The film's conduction edge less the substrate's.", "work_of_separation_J_per_m2": "The energy to part the interface into two relaxed slabs, with the film still strained.", "shortest_distance_across_A": "The shortest distance between an atom of the substrate and one of the film.", "interface_dipole_eV": "How far joining raises the film's levels against the substrate's, from where a common vacuum level puts them."}, "search": ["the learned potential PET-MAD, with D3's dispersion, relaxed 32 placings, and has a work of separation of 2.69 J/m² for this one", "BAs ends, before relaxing and in one cell of its face, in BAs, BAs at 1.7 Å", "ScAlN₂ ends, before relaxing and in one cell of its face, in ScAlN₂, ScAlN₂ at 1.0 Å, ScAlN₂ at 3.0 Å", "ScAlN₂'s indices are on its ordered cell's axes, and its (110) is the (10-10) face of its parent wurtzite"], "other_endings": [], "bonding": "shortest distance across 1.54 Å (N–B, the film's atom first); contacts within 1.17 times their covalent radii and 0.7 Å of both atoms' shortest: N–B 6.2 per nm² at 1.54 Å, Al–As 3.1 per nm² at 2.65 Å, Sc–As 9.3 per nm² at 2.66–3.14 Å", "structure": {"cell_A": [[0.0, 4.78, 0.0], [-6.761, 0.0, 0.0], [0.0, 0.0, 56.0]], "symbols": "B As B As B As B As B As B As B As B As B As B As B As B As B As B As B As B As B As B As B As B As B As B As B As B As B As B As B As B As N Sc Al N N Al Sc N N Sc Al N N Al Sc N N Sc Al N N Al Sc N N Sc Al N N Al Sc N N Sc Al N N Al Sc N N Sc Al N N Al Sc N N Sc Al N N Al Sc N", "substrate_atoms": 56, "positions_from_the_learned_potential_A": [[-1.69, 2.12, 7.2], [-3.38, 1.12, 6.68], [-3.38, 4.78, 8.5], [-1.69, 3.61, 8.52], [-1.69, 2.38, 10.22], [-3.38, 1.19, 10.2], [-3.38, 0.0, 11.89], [-1.69, 3.59, 11.89], [-1.69, 2.39, 13.58], [-3.38, 1.2, 13.58], [-3.38, 0.0, 15.27], [-1.69, 3.59, 15.27], [-1.69, 2.39, 16.96], [-3.38, 1.2, 16.96], [-3.38, 4.78, 18.66], [-1.69, 3.59, 18.66], [-1.69, 2.39, 20.35], [-3.38, 1.2, 20.35], [-3.38, 0.0, 22.04], [-1.69, 3.59, 22.04], [-1.69, 2.39, 23.73], [-3.38, 1.2, 23.73], [-3.39, 4.77, 25.44], [-1.69, 3.59, 25.36], [-1.7, 2.39, 26.99], [-3.38, 1.21, 27.13], [-3.34, 0.09, 28.96], [-1.75, 3.54, 28.6], [-5.07, 2.12, 7.2], [-0.0, 1.12, 6.68], [-0.0, 4.78, 8.5], [-5.07, 3.61, 8.52], [-5.07, 2.38, 10.22], [-6.76, 1.19, 10.2], [0.0, 0.0, 11.89], [-5.07, 3.59, 11.89], [-5.07, 2.39, 13.58], [0.0, 1.2, 13.58], [0.0, 0.0, 15.27], [-5.07, 3.59, 15.27], [-5.07, 2.39, 16.96], [0.0, 1.2, 16.96], [0.0, 4.78, 18.66], [-5.07, 3.59, 18.66], [-5.07, 2.39, 20.35], [0.0, 1.2, 20.35], [0.0, 0.0, 22.04], [-5.07, 3.59, 22.04], [-5.07, 2.39, 23.73], [0.0, 1.2, 23.73], [-6.76, 4.78, 25.45], [-5.07, 3.58, 25.39], [-5.06, 2.4, 27.05], [-6.76, 1.2, 27.17], [-0.07, 4.76, 29.0], [-5.01, 3.58, 28.7], [-1.18, 2.93, 49.21], [-1.24, 0.17, 49.32], [-4.66, 4.78, 48.81], [-4.75, 3.04, 49.17], [-6.28, 0.64, 48.35], [-6.33, 2.54, 48.33], [-2.99, 2.61, 48.26], [-2.98, 0.43, 48.14], [-6.34, 2.84, 46.35], [-6.42, 0.24, 46.31], [-3.05, 0.1, 46.21], [-3.16, 3.0, 46.21], [-4.64, 0.61, 45.4], [-4.72, 2.51, 45.34], [-1.4, 2.62, 45.25], [-1.45, 0.44, 45.21], [-4.75, 2.82, 43.42], [-4.79, 0.22, 43.39], [-1.47, 0.11, 43.31], [-1.56, 3.01, 43.25], [-3.04, 0.61, 42.44], [-3.12, 2.5, 42.38], [-6.57, 2.62, 42.3], [-6.61, 0.44, 42.27], [-3.13, 2.82, 40.46], [-3.17, 0.22, 40.43], [-6.61, 0.11, 40.35], [-6.7, 3.01, 40.3], [-1.41, 0.61, 39.49], [-1.5, 2.5, 39.43], [-4.95, 2.62, 39.35], [-4.99, 0.44, 39.32], [-1.51, 2.82, 37.51], [-1.55, 0.22, 37.48], [-4.99, 0.11, 37.4], [-5.08, 3.01, 37.34], [-6.55, 0.61, 36.53], [-6.64, 2.5, 36.48], [-3.33, 2.62, 36.4], [-3.37, 0.44, 36.37], [-6.66, 2.83, 34.57], [-6.71, 0.23, 34.53], [-3.4, 0.11, 34.46], [-3.48, 3.01, 34.4], [-4.95, 0.6, 33.54], [-5.05, 2.5, 33.57], [-1.72, 2.62, 33.49], [-1.79, 0.46, 33.39], [-5.05, 2.83, 31.7], [-5.06, 0.22, 31.54], [-1.79, 0.14, 31.49], [-1.89, 3.04, 31.5], [-3.29, 0.68, 30.37], [-3.47, 2.55, 30.61], [-0.1, 2.61, 30.49], [-0.17, 0.47, 30.46]], "relaxed_positions_A": [[-1.69, 2.12, 7.2], [-3.38, 1.12, 6.68], [-3.38, 4.78, 8.5], [-1.69, 3.61, 8.52], [-1.69, 2.38, 10.22], [-3.38, 1.19, 10.2], [-3.38, 0.0, 11.89], [-1.69, 3.59, 11.89], [-1.69, 2.39, 13.58], [-3.38, 1.2, 13.58], [-3.38, 0.0, 15.27], [-1.69, 3.59, 15.27], [-1.69, 2.39, 16.96], [-3.38, 1.2, 16.96], [-3.38, 4.78, 18.66], [-1.69, 3.59, 18.66], [-1.69, 2.39, 20.35], [-3.38, 1.2, 20.35], [-3.38, 0.0, 22.04], [-1.69, 3.59, 22.04], [-1.69, 2.39, 23.73], [-3.38, 1.2, 23.73], [-3.38, 4.77, 25.44], [-1.68, 3.59, 25.37], [-1.69, 2.39, 27.0], [-3.38, 1.22, 27.14], [-3.33, 0.1, 28.97], [-1.76, 3.55, 28.63], [-5.07, 2.12, 7.2], [-0.0, 1.12, 6.68], [-0.0, 4.78, 8.5], [-5.07, 3.61, 8.52], [-5.07, 2.38, 10.22], [-6.76, 1.19, 10.2], [0.0, 0.0, 11.89], [-5.07, 3.59, 11.89], [-5.07, 2.39, 13.58], [0.0, 1.2, 13.58], [0.0, 0.0, 15.27], [-5.07, 3.59, 15.27], [-5.07, 2.39, 16.96], [0.0, 1.2, 16.96], [0.0, 4.78, 18.66], [-5.07, 3.59, 18.66], [-5.07, 2.39, 20.35], [0.0, 1.2, 20.35], [0.0, 0.0, 22.04], [-5.07, 3.59, 22.04], [-5.07, 2.39, 23.73], [0.0, 1.2, 23.73], [-6.76, 4.78, 25.44], [-5.07, 3.59, 25.39], [-5.06, 2.4, 27.06], [-6.76, 1.2, 27.18], [-0.07, 4.78, 29.04], [-5.0, 3.57, 28.73], [-1.17, 2.91, 49.25], [-1.22, 0.15, 49.36], [-4.65, 4.76, 48.84], [-4.74, 3.01, 49.21], [-6.27, 0.62, 48.38], [-6.32, 2.52, 48.37], [-2.98, 2.59, 48.29], [-2.97, 0.41, 48.18], [-6.33, 2.82, 46.39], [-6.41, 0.21, 46.34], [-3.03, 0.08, 46.25], [-3.14, 2.98, 46.25], [-4.63, 0.59, 45.44], [-4.71, 2.49, 45.38], [-1.39, 2.6, 45.29], [-1.43, 0.42, 45.24], [-4.74, 2.79, 43.45], [-4.78, 0.2, 43.42], [-1.46, 0.09, 43.34], [-1.55, 2.99, 43.29], [-3.02, 0.58, 42.48], [-3.11, 2.47, 42.42], [-6.55, 2.59, 42.34], [-6.6, 0.42, 42.31], [-3.12, 2.79, 40.5], [-3.16, 0.2, 40.47], [-6.6, 0.09, 40.39], [-6.69, 2.99, 40.33], [-1.4, 0.58, 39.52], [-1.49, 2.47, 39.47], [-4.93, 2.59, 39.39], [-4.98, 0.42, 39.36], [-1.5, 2.79, 37.55], [-1.54, 0.2, 37.52], [-4.97, 0.09, 37.44], [-5.07, 2.99, 37.38], [-6.54, 0.58, 36.57], [-6.63, 2.47, 36.51], [-3.31, 2.59, 36.43], [-3.36, 0.42, 36.4], [-6.66, 2.81, 34.62], [-6.7, 0.2, 34.56], [-3.4, 0.09, 34.48], [-3.48, 2.99, 34.44], [-4.95, 0.58, 33.57], [-5.05, 2.47, 33.59], [-1.72, 2.6, 33.52], [-1.78, 0.44, 33.43], [-5.08, 2.8, 31.73], [-5.07, 0.2, 31.54], [-1.81, 0.11, 31.52], [-1.89, 3.01, 31.54], [-3.3, 0.66, 30.4], [-3.48, 2.52, 30.63], [-0.12, 2.6, 30.51], [-0.18, 0.46, 30.51]], "largest_force_eV_per_A": 0.068}, "run_times": ["structure search with the learned potential PET-MAD and D3 (112 atoms): 158 s on 16 vCPUs (Intel Xeon).", "r²SCAN+rVV10 potentials and edges of a bulk crystal in our DFT code, 2 runs (2 to 8 atoms): 4 s each on 16 vCPUs (AMD EPYC).", "HSE06 band edges of a bulk crystal in our DFT code, 2 runs (2 to 8 atoms): 5 to 8 s each on 16 vCPUs (AMD EPYC, Intel Xeon).", "r²SCAN+rVV10 relaxation of a slab in our DFT code, 3 runs (56 to 112 atoms): 51 to 300 s each on 16 vCPUs (AMD EPYC, Intel Xeon).", "r²SCAN+rVV10 single point of a slab in our DFT code, 3 runs (56 to 112 atoms): 28 to 161 s each on 16 vCPUs (AMD EPYC)."]}